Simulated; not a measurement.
{"series": "Selective deposition: Ru(EtCp)(NC₄H₄) [(ethylcyclopentadienyl)(pyrrolyl)ruthenium] on a layer of each inhibitor on bare TiN(100)", "what_changes": "the inhibitor", "about": "These values are gathered from the members' own records, and the series may have further members that aren't given here. A pair of members is compared in the methods that have both. The methods disagree on it if two put it in opposite orders, each by more than any stated margin, and it's otherwise too close to tell if one is within that margin. Signs are counted likewise. A percentage is null where the mean size is within the margin. Agreement between methods doesn't show that they're right.", "quantities": [{"quantity": "the whole precursor's adsorption energy on the full layer, in eV", "methods_and_checks": ["Plane-wave PAW DFT on slabs in the DFT code. Learned potentials proposed the structures, r²SCAN+rVV10 converged them, and any other method is a single point on those. Energies have no zero-point terms. Each member has the fastest of its searched reactions, by transition-state theory at 250 °C and 10 Pa, so the sort can change along the series. A product can fall back until its by-product leaves, or until a further step uses it up, which is assumed to take a second. An H atom that splits off an arriving molecule on a metal is assumed not to return. The layer is one packing in a small periodic cell, on an ideal slab, and a missing molecule repeats in every cell. A real layer has a range of gaps, and boundaries and dirt, and can spread aside to make room. A co-reactant can also change it, as by hydrolysing a silane's remaining ligands. So these numbers don't say whether a real film grows. No barrier in a layer has been checked against a measurement. Forty cases on layers were searched again, from another seed and with twice the effort. In r²SCAN+rVV10, 76 bound states moved by 0.06 eV on average (5% of the binding), and three were lower by 0.2 to 0.9 eV. 126 reactions' tops moved by 0.15 eV (13% of their mean distance from the gas's level): 12 were lower by 0.2 to 1.3 eV, and 14 higher by 0.2 to 1.0. So the fastest rate at 250 °C moved over a hundredfold on 17 of 75 faces. Both searches share their potentials and their rules for sites, and can miss the same path. These are calculated steps on ideal slabs, and no forecast of whether or where a film grows, even where the methods agree. A rule that we built on such steps called 22 of 50 published cases of selective deposition rightly (44%), where always saying “no selectivity” gets 25."], "members": [{"member": "AcOH [acetic acid]", "r²SCAN+rVV10": -0.6, "rev-vdW-DF2": -0.46, "optB88-vdW": -0.73}, {"member": "Hacac [acetylacetone (enol)]", "r²SCAN+rVV10": -0.58, "rev-vdW-DF2": -0.5, "optB88-vdW": -0.73}, {"member": "SiMe₂(NMe₂)₂ [bis(dimethylamino)dimethylsilane]", "r²SCAN+rVV10": -0.71, "rev-vdW-DF2": -0.54, "optB88-vdW": -0.8}, {"member": "aniline", "r²SCAN+rVV10": -0.62, "rev-vdW-DF2": -0.53, "optB88-vdW": -0.76}]}, {"quantity": "the energy of the fastest reaction's top on the full layer, from the reactants, in eV", "methods_and_checks": ["Plane-wave PAW DFT on slabs in the DFT code. Learned potentials proposed the structures, r²SCAN+rVV10 converged them, and any other method is a single point on those. Energies have no zero-point terms. Each member has the fastest of its searched reactions, by transition-state theory at 250 °C and 10 Pa, so the sort can change along the series. A product can fall back until its by-product leaves, or until a further step uses it up, which is assumed to take a second. An H atom that splits off an arriving molecule on a metal is assumed not to return. The layer is one packing in a small periodic cell, on an ideal slab, and a missing molecule repeats in every cell. A real layer has a range of gaps, and boundaries and dirt, and can spread aside to make room. A co-reactant can also change it, as by hydrolysing a silane's remaining ligands. So these numbers don't say whether a real film grows. No barrier in a layer has been checked against a measurement. Forty cases on layers were searched again, from another seed and with twice the effort. In r²SCAN+rVV10, 76 bound states moved by 0.06 eV on average (5% of the binding), and three were lower by 0.2 to 0.9 eV. 126 reactions' tops moved by 0.15 eV (13% of their mean distance from the gas's level): 12 were lower by 0.2 to 1.3 eV, and 14 higher by 0.2 to 1.0. So the fastest rate at 250 °C moved over a hundredfold on 17 of 75 faces. Both searches share their potentials and their rules for sites, and can miss the same path. These are calculated steps on ideal slabs, and no forecast of whether or where a film grows, even where the methods agree. A rule that we built on such steps called 22 of 50 published cases of selective deposition rightly (44%), where always saying “no selectivity” gets 25."], "members": [{"member": "AcOH [acetic acid]", "note": "Ru(EtCp)(NC₄H₄) → C₁₁H₁₂NRu* + H*, by C–H scission, on the face's metal atoms. Its top is a constrained structure, and no saddle.", "r²SCAN+rVV10": 3.8, "rev-vdW-DF2": 4.13, "optB88-vdW": 3.71}, {"member": "Hacac [acetylacetone (enol)]", "note": "Ru(EtCp)(NC₄H₄) → C₁₁H₁₂NRu* + H*, by C–H scission, on the face's metal atoms. Its top is a constrained structure, and no saddle.", "r²SCAN+rVV10": 4.21, "rev-vdW-DF2": 4.53, "optB88-vdW": 4.32}, {"member": "SiMe₂(NMe₂)₂ [bis(dimethylamino)dimethylsilane]", "note": "Ru(EtCp)(NC₄H₄) → C₁₁H₁₂NRu* + H*, by C–H scission, on the face's metal atoms.", "r²SCAN+rVV10": 1.04, "rev-vdW-DF2": 1.31, "optB88-vdW": 0.98}, {"member": "aniline", "note": "Ru(EtCp)(NC₄H₄) → C₁₁H₁₂NRu* + H*, by C–H scission, on the face's metal atoms. Its top is a constrained structure, and no saddle. Somewhere on its path inhibitors have moved across the face, with no barrier calculated for that.", "r²SCAN+rVV10": 4.15, "rev-vdW-DF2": 4.36, "optB88-vdW": 4.05}]}, {"quantity": "the whole precursor's adsorption energy on the layer with one molecule missing, in eV", "methods_and_checks": ["Plane-wave PAW DFT on slabs in the DFT code. Learned potentials proposed the structures, r²SCAN+rVV10 converged them, and any other method is a single point on those. Energies have no zero-point terms. Each member has the fastest of its searched reactions, by transition-state theory at 250 °C and 10 Pa, so the sort can change along the series. A product can fall back until its by-product leaves, or until a further step uses it up, which is assumed to take a second. An H atom that splits off an arriving molecule on a metal is assumed not to return. The layer is one packing in a small periodic cell, on an ideal slab, and a missing molecule repeats in every cell. A real layer has a range of gaps, and boundaries and dirt, and can spread aside to make room. A co-reactant can also change it, as by hydrolysing a silane's remaining ligands. So these numbers don't say whether a real film grows. No barrier in a layer has been checked against a measurement. Forty cases on layers were searched again, from another seed and with twice the effort. In r²SCAN+rVV10, 76 bound states moved by 0.06 eV on average (5% of the binding), and three were lower by 0.2 to 0.9 eV. 126 reactions' tops moved by 0.15 eV (13% of their mean distance from the gas's level): 12 were lower by 0.2 to 1.3 eV, and 14 higher by 0.2 to 1.0. So the fastest rate at 250 °C moved over a hundredfold on 17 of 75 faces. Both searches share their potentials and their rules for sites, and can miss the same path. These are calculated steps on ideal slabs, and no forecast of whether or where a film grows, even where the methods agree. A rule that we built on such steps called 22 of 50 published cases of selective deposition rightly (44%), where always saying “no selectivity” gets 25."], "members": [{"member": "AcOH [acetic acid]", "r²SCAN+rVV10": -1.34, "rev-vdW-DF2": -1.09, "optB88-vdW": -1.47}, {"member": "Hacac [acetylacetone (enol)]", "r²SCAN+rVV10": -0.69, "rev-vdW-DF2": -0.58, "optB88-vdW": -0.84}, {"member": "SiMe₂(NMe₂)₂ [bis(dimethylamino)dimethylsilane]", "r²SCAN+rVV10": -2.64, "rev-vdW-DF2": -2.34, "optB88-vdW": -2.69}, {"member": "aniline", "r²SCAN+rVV10": -0.62, "rev-vdW-DF2": -0.53, "optB88-vdW": -0.76}]}, {"quantity": "the energy of the fastest reaction's top on the layer with one molecule missing, from the reactants, in eV", "methods_and_checks": ["Plane-wave PAW DFT on slabs in the DFT code. Learned potentials proposed the structures, r²SCAN+rVV10 converged them, and any other method is a single point on those. Energies have no zero-point terms. Each member has the fastest of its searched reactions, by transition-state theory at 250 °C and 10 Pa, so the sort can change along the series. A product can fall back until its by-product leaves, or until a further step uses it up, which is assumed to take a second. An H atom that splits off an arriving molecule on a metal is assumed not to return. The layer is one packing in a small periodic cell, on an ideal slab, and a missing molecule repeats in every cell. A real layer has a range of gaps, and boundaries and dirt, and can spread aside to make room. A co-reactant can also change it, as by hydrolysing a silane's remaining ligands. So these numbers don't say whether a real film grows. No barrier in a layer has been checked against a measurement. Forty cases on layers were searched again, from another seed and with twice the effort. In r²SCAN+rVV10, 76 bound states moved by 0.06 eV on average (5% of the binding), and three were lower by 0.2 to 0.9 eV. 126 reactions' tops moved by 0.15 eV (13% of their mean distance from the gas's level): 12 were lower by 0.2 to 1.3 eV, and 14 higher by 0.2 to 1.0. So the fastest rate at 250 °C moved over a hundredfold on 17 of 75 faces. Both searches share their potentials and their rules for sites, and can miss the same path. These are calculated steps on ideal slabs, and no forecast of whether or where a film grows, even where the methods agree. A rule that we built on such steps called 22 of 50 published cases of selective deposition rightly (44%), where always saying “no selectivity” gets 25."], "members": [{"member": "AcOH [acetic acid]", "note": "Ru(EtCp)(NC₄H₄) → C₁₁H₁₂NRu* + H*, by C–H scission, with the H going to the face's N. Its top is a constrained structure, and no saddle. ", "r²SCAN+rVV10": 0.35, "rev-vdW-DF2": 0.56, "optB88-vdW": 0.21}, {"member": "Hacac [acetylacetone (enol)]", "note": "The clean face's reaction Ru(EtCp)(NC₄H₄) → Ru(NC₄H₄)* + EtCp* wasn't searched here. The clean face's reaction Ru(EtCp)(NC₄H₄) → C₁₁H₁₂NRu* + H*, by C–H scission, with the H going to the face's N wasn't searched here. The products of scission of one of its C–H bonds on the face's metal atoms didn't keep their bonds as DFT relaxed them. The products of scission of its Ru–NC₄H₄ bond didn't keep their bonds as DFT relaxed them. The products of an attack at the O that anchors the inhibitor, with a ligand going to the face's Ti didn't keep their bonds as DFT relaxed them."}, {"member": "SiMe₂(NMe₂)₂ [bis(dimethylamino)dimethylsilane]", "note": "Ru(EtCp)(NC₄H₄) → C₁₁H₁₂NRu* + H*, by C–H scission, on the face's metal atoms.", "r²SCAN+rVV10": -0.81, "rev-vdW-DF2": -0.51, "optB88-vdW": -0.83}, {"member": "aniline", "note": "Ru(EtCp)(NC₄H₄) → C₁₁H₁₂NRu* + H*, by C–H scission, with the H going to an inhibitor's N. ", "r²SCAN+rVV10": 0.49, "rev-vdW-DF2": 0.63, "optB88-vdW": 0.3}]}]}